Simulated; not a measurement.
{"formula": "Sr2AgF6", "space_group": "Cmce", "property": "orbital make-up of the electronic states", "method": {"name": "r²SCAN, with Löwdin's projections of the states", "program": "our DFT code", "known_error": "In our tests on 61 crystals, our DFT code and VASP agreed within 0.05 eV on a centre and 1 point on a share nine times in ten, but another choice of orbitals often changes a share by 10 to 60% of itself, and typically moves a centre by 0.1 eV, or by 0.3 for an early metal's d and 0.7 for a metal's p."}, "notes": ["Our DFT code projects the states on free atoms' orbitals, made orthogonal by Löwdin's method, and our own script averages over energy, so counts and shares are approximate.", "A shell's centre is the mean energy of the middle 80% of its filled states, over all its element's atoms, and its marks are the means around their 10% and 90% points. Its count includes its share of the bonds, so a formally empty shell has one too.", "What a shell has below the lowest energy that is counted, as in the 2s bands of N, O and F, is left out, so its count can be short.", "Energies are from the valence-band top, and states are counted down to −12 eV. A shell may have gaps between its marks, so its centre is a mean and needn't be a level. Weight in a distant band can pull a mark far out, and the centre too.", "The shares of the highest filled and the lowest empty state are means over any states that are degenerate with them. Those within 0.3 eV can differ, since a flatter band nearby can outweigh that state.", "The rest of the states lies in shells that aren't named, such as most elements' outer s, or in no orbital, as between the atoms. Most metals' empty p shells aren't projected on, so their neighbours' counts and shares take in part of that weight.", "The empty d shell of Sr is projected on for the shares, and not for the counts.", "The d shell of Sr is wide enough to take in part of the neighbours' states, so its weight in the filled states can be too high.", "The remaining notes are on the crystal's structure and ground state.", "r²SCAN can choose the wrong magnetic order, or give one to a crystal that really has none."], "caution": "The crystal's structure or ground state is in some doubt; see the notes after the results.", "values": {"filled_shells": {"Ag 4d": {"electrons_per_atom": 9.3, "centre_eV": -2.39, "lower_mark_eV": -4.6, "upper_mark_eV": -0.8}, "F 2p": {"electrons_per_atom": 5.7, "centre_eV": -2.68, "lower_mark_eV": -4.1, "upper_mark_eV": -1.6}}, "shares_within_0.3_eV_of_the_valence_band_top_percent": {"F 2p": 51, "Ag 4d": 45, "Sr 4d": 1, "the rest": 2}, "shares_within_0.3_eV_of_the_conduction_band_bottom_percent": {"Ag 4d": 58, "F 2p": 38, "Sr 4d": 1, "the rest": 3}, "shares_of_the_highest_filled_state_percent": {"F 2p": 52, "Ag 4d": 45, "Sr 4d": 1, "the rest": 2}, "shares_of_the_lowest_empty_state_percent": {"Ag 4d": 58, "F 2p": 37, "Sr 4d": 2, "the rest": 3}, "other_spins_edge_below_the_valence_band_top_eV": 0.62, "other_spins_edge_above_the_conduction_band_bottom_eV": 3.52, "top_and_bottom_have_opposite_spins": true}, "structure": {"cell": {"a": 16.994, "b": 5.766, "c": 5.763}, "sites": [["Ag", "4a", 0, 0, 0], ["Sr", "8d", 0.3349, 0, 0], ["F", "8e", 0.25, 0.2439, 0.25], ["F", "16g", 0.0849, 0.1859, 0.8136]], "relaxed_in": "r²SCAN", "starting_structure": "a guess, made by putting other elements into another crystal's structure, and relaxing or resizing it with learned potentials"}, "ground_state": {"method": "r²SCAN", "program": "our DFT code", "energy_above_hull_meV_per_atom": 3, "magnetic_order": "ferromagnetic", "kind_of_order_is_decided_in_this_method": false}, "notes_on_the_results": {"notes": ["The remaining notes are on the crystal's structure and ground state.", "The magnetic order is undecided, since the lowest states are too close to rank with confidence.", "Without a U, the gap in r²SCAN of a compound with moments on an open d shell can be several times too narrow."]}, "run_times": {"this_property": ["Our DFT code, r²SCAN single point with density of states, 2 runs (18 atoms, 5×5×5 k-mesh, 10×10×10 k-mesh for the density of states, spin-polarised): 56 to 57 s each on 16 vCPUs (AMD EPYC).", "Of these, the runs added for the analysis of the shells (methods run: r²SCAN) used 15 vCPU-minutes.", "Of these, the runs added for the analysis of the band edges (methods run: r²SCAN) used 15 vCPU-minutes.", "A calculation may also rest on runs that weren't added for it."]}}